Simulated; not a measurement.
{"formula": "FrRbSb3", "space_group": "Fmmm", "property": "effective masses", "method": {"name": "r²SCAN+rVV10 without spin–orbit coupling or phonons, as the bare bands' conductivity masses, averaged over each edge's carriers at 300 K", "program": "The DFT code and BoltzTraP2 26.3.1", "known_error": "In our tests against HSE06 with spin–orbit coupling, r²SCAN's mean masses were 8% off for the electrons of 12 semiconductors and 13% off for the holes of nine, which were mostly too light."}, "notes": ["A carrier's mass is the harmonic mean over directions.", "The distance to the next band is the least at one k-point, among the states within 0.1 eV of the edge.", "Coordinates of k are in the reciprocal axes of the conventional cell.", "The remaining notes are on the crystal's structure and ground state.", "Nearly all the compounds of Fr from which the hull is built are copies of like elements' compounds, so a missing competing phase is likelier than usual."], "caution": "The crystal's structure or ground state is in some doubt; see the notes after the results.", "values": {"electron_mass_mₑ": 0.57, "electron_masses_by_direction_mₑ": {"along a": 0.23, "along b": 2.3, "along c": 2.3}, "electron_density_of_states_mass_mₑ": 1.7, "effective_density_of_conduction_states_at_300_K_per_cm3": 5.5e+19, "conduction_bottom_at": "near k = (0, 0, 0.39)", "distance_to_the_next_conduction_band_eV": 0.09, "hole_mass_mₑ": 0.37, "hole_masses_by_direction_mₑ": {"along a": 0.24, "along b": 0.35, "along c": 0.89}, "hole_density_of_states_mass_mₑ": 0.37, "effective_density_of_valence_states_at_300_K_per_cm3": 5.7e+18, "valence_top_at": "zone-boundary point k = (0, 1, 0)", "distance_to_the_next_valence_band_eV": 0.76}, "structure": {"cell": {"a": 9.247, "b": 11.248, "c": 17.504}, "sites": [["Fr", "8f", 0.25, 0.25, 0.25], ["Rb", "8h", 0, 0.2395, 0], ["Sb", "8i", 0, 0, 0.1552], ["Sb", "16n", 0.2647, 0, 0.0794]], "relaxed_in": "r²SCAN+rVV10", "starting_structure": "a guess, made by putting other elements into another crystal's structure, with its cell estimated from like compounds, by learned potentials and a fit to DFT's volumes"}, "ground_state": {"method": "r²SCAN+rVV10", "program": "dft", "energy_above_hull_meV_per_atom": 24, "magnetic_order": "none"}, "notes_on_the_results": {"notes": ["The conduction band comes within 0.02 eV of its bottom at the zone-boundary point k = (0, 1, 0) too.", "The remaining notes are on the crystal's structure and ground state.", "In r²SCAN+rVV10, a gap as narrow as this crystal's is often half the real one, or less."]}, "run_times": {"this_property": ["r²SCAN+rVV10 single point with band energies, 6 runs (10 atoms, 63 k-points): from 14 s (bands at 31 k-points) to 76 s (bands at 252 k-points) on 16 vCPUs (Intel Xeon), summing to 4.9 min.", "r²SCAN+rVV10 single point with band energies (10 atoms, 63 k-points, bands at 1 k-point): 52 s on 4 vCPUs (Intel Xeon).", "BoltzTraP2, band interpolation and Boltzmann transport (10 atoms, 4 bands, 670 irreducible k-points): 14 s on 4 vCPUs (AMD EPYC).", "Together these used 83 vCPU-minutes."]}}